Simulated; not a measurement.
{"reaction": "MoCl5 + (CH3)3CNH2 → Mo((CH3)3CNH)Cl4 + HCl", "what": "Protolysis in the gas: the (CH3)3CNH of (CH3)3CNH2 takes the place of Cl on Mo, and that leaves with its H.", "about": "One reaction of two uncharged molecules in the gas. The first is a precursor for atomic layer or chemical vapour deposition, a fragment of one or the product of its earlier exchanges, and the other a co-reactant, etchant, by-product or radical that it may meet. Such reactions run where doses overlap, and are only analogues of those on a surface. The reaction was listed by rule, so the same pair may react faster in another way, and its molecules may never have been made. Each is taken as a monomer, though some, such as BH3 and many of Al's, dimerise. Formulas show which atoms are joined, and no multiple bonds.", "method": {"program": "PySCF 2.15.1, in Gaussian basis sets with density fitting. Elements beyond Kr have scalar-relativistic core potentials, and lighter ones no relativity.", "search": "The learned potential OrbMol-v2 searched each molecule's shapes, conformers and spins. It sought the path from random guesses with the bonds half made, and by drawing the free molecules together, and followed each saddle down on both sides. Isomers of one complex are taken to interconvert freely.", "structures": "The lowest few forms of each molecule and the lowest path's saddles were relaxed in ωB97X-D3(BJ), in def2-TZVP with def2-SVP on C and H. So were that path's intermediates, and the reactants' complex and the deepest one where the potential binds them by over 34 kJ/mol, in one whole spin. That functional also gave the harmonic vibrations (by finite differences), the dipoles, the Mayer bond orders and the Hirshfeld charges, whose free atoms are spherical, spin-restricted Hartree–Fock ones.", "energies": "Single points on those structures in def2-TZVPD, with no counterpoise correction. ωB97M-V is the main method, and each molecule has the spin that is lowest in it. Open shells are unrestricted, and so is a singlet saddle, pair's complex or molecule with a partly filled d shell, where ωB97X-D3(BJ) finds that lower. Those states were tested for stability only in that functional, from which the others start. The d⁰ molecules of Cr, Ru and Os were tested too, unless a doubt says otherwise, but are taken as open shells only where all four functionals prefer that by 8 kJ/mol or more, since exact exchange favours it. Other singlet molecules are restricted and untested. r²SCAN has no exact exchange, and usually puts barriers too low. Spin–orbit coupling is left out, but for the levels of free O, OH and halogen atoms, which are from separate first-order PBE0 runs in our DFT code.", "thermal_terms": "Ideal gases at 1 bar, of rigid rotors with unscaled harmonic vibrations, each in one conformer. The entropy of modes under about 100 cm⁻¹ is damped by Grimme's formula. All the methods share these terms.", "rates": "Transition-state theory from the free reactants over each saddle, with Eckart's tunnelling. That is in series with their meeting, as hard spheres 5 Å across, and with the products' parting, by detailed balance with such a meeting (or for a single product, with its falling apart at kT/h). They're forward rates, in the limit of high pressure, with any complex in a steady state. An error of 10 kJ/mol changes one eightfold at 300 °C. The shared entropies' error can be tenfold too, and isn't in the spread."}, "known_errors": ["Against measurements on small molecules, ωB97M-V missed three of our five marks. Its reaction enthalpies are off by 7 kJ/mol on average (8%) in 27 cases with no transition metal, which passed, and by 20 (24%) in 14 with one, which missed. Its 16 rates of abstraction are off threefold on average, which passed. Its 12 other rates are off twentyfold, and their changes between like cases by 106%, which missed. The worst are its only two of transition metals: Ti(NMe2)4 with NH3 is ten million times too slow, for no known reason, and Fe(CO)4 with H2, which changes spin, 20,000 times too fast. Its 20 activation energies are off by 7 kJ/mol (42%), which missed. In that order CCSD(T), which lacks that Ti case, is off by 6%, 16%, elevenfold, eightfold and 21%. Four more cases have no calculated rate. Nearly all the rates are of silanes and germanes, and none is of Mo, W, Ru, Rh or Ir, nor of an exchange between centres, a silylation, an addition to an oxo or a transfer of O.", "In 47 random cases with a rate, most of them small, a separate search from other random starts gave one over ten times higher in 1 (2%), by 300,000 times, and over ten times lower in 2.", "DFT refines only the potential's lowest saddle for a stage, unless that fails. "], "molecules": {"MoCl5": {"spin": "doublet", "reacting_bonds": ["Mo–Cl 2.28 Å, order 1.13"], "charges_e": ["Mo +0.65"], "dipole_D": 1.23, "symmetry_number": 2}, "(CH3)3CNH2": {"spin": "singlet", "reacting_bonds": ["H–N 1.02 Å, order 0.99"], "dipole_D": 1.29, "symmetry_number": 1}, "Mo((CH3)3CNH)Cl4": {"spin": "doublet", "reacting_bonds": ["Mo–N 1.85 Å, order 1.37"], "charges_e": ["Mo +0.69"], "dipole_D": 4.57, "symmetry_number": 1}, "HCl": {"spin": "singlet", "reacting_bonds": ["H–Cl 1.28 Å, order 0.99"], "dipole_D": 1.26, "symmetry_number": 1}}, "reaction_enthalpy_at_298_K_kJ_mol": {"ωB97M-V": -38.7, "PW6B95-D3(BJ)": -32.5, "PBE0-D3(BJ)": -35.5, "r²SCAN-D4": -29.9, "range": "8.8 kJ/mol, 26% of their mean size", "signs": "agree"}, "of_which_zero_point_kJ_mol": -11.4, "reaction_entropy_at_298_K_J_mol_K": -35.0, "ωB97M-V_reaction_free_energy_at_1_bar_kJ_mol": {"100 °C": -25.3, "200 °C": -21.3, "300 °C": -17.5, "400 °C": -13.7}, "paths": [{"whole_spin": "doublet", "tries": 176, "path": "The lowest found. A lower one may exist.", "stages": [{"saddle_between": "the reactants' complex and the products' complex, by descents on the potential, whose saddle is like this one", "imaginary_mode_cm-1": "648i", "enthalpy_over_the_free_reactants_at_298_K_kJ_mol": {"ωB97M-V": 15.7, "PW6B95-D3(BJ)": 15.1, "PBE0-D3(BJ)": 6.9, "r²SCAN-D4": 6.5, "range": "9.2 kJ/mol, 83% of their mean size", "signs": "agree"}, "of_which_zero_point_kJ_mol": -10.4, "entropy_at_298_K_J_mol_K": -185.4, "parting": ["Mo–Cl 2.80 Å, order 0.47", "H–N 1.53 Å, order 0.16"], "forming": ["Mo–N 1.99 Å, order 0.90", "H–Cl 1.40 Å, order 0.72"], "charge_on_the_first_reactants_atoms_e": -0.09, "spin_on_them": 1.0, "structure_Å": "Mo 0.00 0.00 0.00; Cl -1.50 -1.49 -1.84; Cl -1.19 1.92 -0.56; Cl 0.98 -1.95 0.63; Cl 1.24 0.25 -1.85; Cl 1.06 1.09 1.61; C -2.17 -2.90 1.50; H -2.50 -3.53 2.34; H -2.87 -3.05 0.67; H -1.18 -3.24 1.19; C -2.16 -1.43 1.94; C -1.26 -1.22 3.17; H -0.23 -1.54 2.98; H -1.25 -0.15 3.45; H -1.65 -1.80 4.02; C -3.59 -0.99 2.28; H -4.00 -1.61 3.10; H -4.26 -1.11 1.41; H -3.62 0.06 2.61; N -1.73 -0.54 0.82; H -1.93 -1.21 -0.54; H -2.38 0.23 0.70"}], "lowest_complexes_found": [{"what": "the reactants' complex", "enthalpy_over_the_free_reactants_at_298_K_kJ_mol": {"ωB97M-V": -114.1, "PW6B95-D3(BJ)": -114.7, "PBE0-D3(BJ)": -114.5, "r²SCAN-D4": -110.4, "range": "4.3 kJ/mol, 4% of their mean size", "signs": "agree"}, "entropy_at_298_K_J_mol_K": -193.4, "parting": ["Mo–Cl 2.27 Å, order 1.13", "H–N 1.02 Å, order 0.95"], "forming": ["Mo–N 2.29 Å, order 0.44", "H–Cl 2.63 Å, order 0.00"], "charge_on_the_first_reactants_atoms_e": -0.2, "spin_on_them": 0.99}]}], "rates": {"°C": [100, 200, 300, 400], "log10_rate_constant_cm3_per_molecule_and_s": {"ωB97M-V": [-18.3, -17.7, -17.3, -17.0], "PW6B95-D3(BJ)": [-18.2, -17.7, -17.3, -17.0], "PBE0-D3(BJ)": [-17.0, -16.7, -16.5, -16.3], "r²SCAN-D4": [-17.0, -16.7, -16.5, -16.3], "range": [1.3, 1.0, 0.8, 0.7]}, "ωB97M-V_log10_chance_per_collision": [-8.7, -8.2, -7.9, -7.6], "ωB97M-V_limited_at_300_°C_by": "a saddle", "ωB97M-V_tunnelling_factor_at_the_highest_saddle": [1.3, 1.2, 1.1, 1.1]}, "run_times": ["search over shapes, conformers and spins, with the learned potential OrbMol-v2, 4 runs (2 to 20 atoms): 10 to 115 s each on 4 vCPUs (AMD EPYC, Intel Xeon).", "ωB97X-D3(BJ) relaxations and vibrations, and single points in four functionals, in PySCF, 2 runs (6 to 20 atoms): 1,621 to 3,530 s each on 16 vCPUs (AMD EPYC, Intel Xeon).", "ωB97X-D3(BJ) relaxations and vibrations, and single points in four functionals, in PySCF, 2 runs (2 to 16 atoms): 8 to 340 s each on 4 vCPUs (AMD EPYC).", "search for a reaction's path, with the learned potential OrbMol-v2, 2 runs (22 atoms): 564 to 872 s each on 16 vCPUs (AMD EPYC, Intel Xeon).", "ωB97X-D3(BJ) saddle search and vibrations, and single points in four functionals, in PySCF (22 atoms): 5,184 s on 16 vCPUs (Intel Xeon).", "ωB97X-D3(BJ) relaxation of a complex, its vibrations, and single points in four functionals, in PySCF (22 atoms): 5,511 s on 16 vCPUs (AMD EPYC)."]}